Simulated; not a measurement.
{"material": "P6₃/mmc Co(10-10) on Fm-3m BaSe(100)", "family": "metals on semiconductors and insulators", "design": {"substrate": "BaSe", "film": "Co", "fit": 1}, "method": "One abrupt interface between two stoichiometric slabs in vacuum, at 0 K, with the film strained to the substrate. Indices are on the axes of each space group's standard setting. Each crystal was relaxed beforehand in r²SCAN+rVV10 in VASP. The learned potential PET-MAD ranked its faces and endings, and with D3 chose the arrangement, and but for magnetic metals and some other magnets set the film's thinning and inner displacements and each slab's far face, which DFT holds as they are. r²SCAN+rVV10 in our DFT code (PAW, 480 eV, dipole correction) relaxed up to 6 Å on each side of the interface, and the same atoms of each slab alone, for up to three pairs of endings. The values are those of the pair with the highest work of separation less the cost of its two cuts, which is the potential's less what the bare slabs gain in DFT. Band edges are those of the unstrained bulk crystals in HSE06, plus any spin–orbit shift from r²SCAN in VASP, lined up by the atoms' potentials in each slab's middle, and followed to the interface along any field there.", "check_against_measurements": {"summary": "The barriers were compared with published measurements on 249 pairs, whatever face was measured and with a pair's two barriers related by its measured gap, and were 0.45 eV off for electrons and 0.53 for holes (root mean square), with the largest misses on wide gaps. Their differences between two substrates under one metal beat predicting none, though for electrons only narrowly without the gaps of over 5 eV, but those between two metals on one substrate didn't: they were 0.44 eV off against 0.38, though 70% of those measured at 0.2 eV or more had the right sign. The works were compared with those of 62 pairs, mostly from liquid drops on ceramics or glass and then raised by 28% (the median by which the solid metals' calculated surface energies exceed their liquids' measured surface tensions), and were 0.76 J/m² too high on average, most of all on nitrides, SiC and diamond, and their differences were worse than predicting none (1.04 against 0.54 J/m²). The dipole is unchecked. Where two metals' barriers were calculated to differ by 0.65 eV or more, the measured difference was typically a third of that, so a ranking of metals is the calculation's, and may not hold in real contacts. The 25 electron barriers that were calculated at 0.6 eV or less, with 1.5 eV or more for holes, were 0.5 eV too low on average. About a fifth of the library was added after this comparison: most of its magnets, ordered alloys and semimetals, every crystal of over 24 atoms, and those with Pr, Nd or a noble gas. Eleven electron barriers with those metals, seven of them Cr's, were then 0.77 eV off, or 0.43 without Cr on BN, which was 2.2 eV too low. Three more were stopped unfinished.", "properties": {"electron barrier": {"bar": "missed, with an error in a change of substrate of 0.63 eV, against a bar of 0.40 and 1.31 for predicting no change", "least_change_taken_as_resolved": "0.65 eV"}, "hole barrier": {"bar": "missed, with an error in a change of substrate of 0.80 eV, against a bar of 0.40 and 1.71 for predicting no change", "least_change_taken_as_resolved": "0.8 eV"}}, "failed": {"a barrier's change between two metals on one substrate": "an error of 0.44 eV, against a bar of 0.40 and 0.38 for predicting no change", "work of separation": "an error in a change of 1.04 J/m², against a bar of 0.45 and 0.54 for predicting no change"}}, "known_limit": "Against measurements of liquid metals on crystals with a gap, this method's works of separation did worse than predicting no change. They are those of ideal, clean faces, and can be many times the measured ones, above all on diamond, SiC and nitrides. Our DFT code often warns that a k-mesh, which is shifted off Γ, lacks the crystal's symmetry. For 107 bulk crystals with that warning, the HSE06 gaps were within 0.1 eV of VASP's. Its effect on the slabs is untested.", "warnings": ["Nothing tests how far the two crystals would react in time, or whether this interface could be grown. Other faces, endings or oxygen contents can give very different values."], "substrate": {"formula": "BaSe", "space_group": "Fm-3m", "lattice_lengths_A": [6.609, 6.609, 6.609], "face": "(100)", "cells_in_the_ending": 1, "outer_planes_before_relaxing": "BaSe, BaSe at 3.3 Å", "on_the_relaxed_bare_face": "each element's outermost atom lies at a depth of 0.0 Å for Se and 0.0 Å for Ba", "hse06_gap_eV": 2.67, "r2scan_rvv10_gap_without_spin_orbit_coupling_eV": 2.31, "spin_orbit_coupling_included": true, "bare_ionisation_energy_eV": 4.77, "bare_electron_affinity_eV": 2.1}, "film": {"formula": "Co", "space_group": "P6_3/mmc", "lattice_lengths_A": [2.466, 2.466, 4.003], "face": "(10-10)", "cells_in_the_ending": 1, "outer_planes_before_relaxing": "Co, Co at 0.7 Å, Co at 2.1 Å, Co at 2.8 Å", "note": "The lattice lengths are the unstrained crystal's, and the bare levels the strained film's.", "bare_work_function_eV": 4.84}, "fit": "7 cells of Co(10-10) on 3 of BaSe(100), with [1-21-3] along [011], in 65.5 Å² and 120 atoms; the film is strained by −0.3% and −4.9% in the plane and +2.9% along its normal", "values": {"electron_barrier_eV": 0.51, "hole_barrier_eV": 2.16, "work_of_separation_J_per_m2": 1.01, "shortest_distance_across_A": 2.52, "interface_dipole_eV": 2.23}, "standard_errors": {}, "definitions": {"electron_barrier_eV": "The substrate's conduction edge less the Fermi level.", "hole_barrier_eV": "The Fermi level less the substrate's valence edge.", "work_of_separation_J_per_m2": "The energy to part the interface into two relaxed slabs, with the film still strained.", "shortest_distance_across_A": "The shortest distance between an atom of the substrate and one of the film.", "interface_dipole_eV": "How far joining raises the film's levels against the substrate's, from where a common vacuum level puts them."}, "search": ["the learned potential PET-MAD, with D3's dispersion, relaxed 32 placings, and has a work of separation of 1.37 J/m² for this one", "BaSe ends, before relaxing and in one cell of its face, in BaSe, BaSe at 3.3 Å", "Co ends, before relaxing and in one cell of its face, in Co, Co at 0.7 Å, Co at 2.1 Å, Co at 2.8 Å", "the potential has no spin, and was given Ni in place of Co", "in the search, ferromagnetic Co kept its bulk's structure throughout"], "other_endings": [], "bonding": "shortest distance across 2.52 Å (Co–Se, the film's atom first); contacts within 1.17 times their covalent radii and 0.7 Å of both atoms' shortest: Co–Se 4.6 per nm² at 2.52–2.73 Å, Co–Ba 10.7 per nm² at 2.79–3.36 Å", "structure": {"cell_A": [[4.673, 0.0, 0.0], [0.0, 14.02, 0.0], [0.0, 0.0, 44.8]], "symbols": "Ba Se Ba Se Ba Se Ba Se Ba Se Ba Se Ba Se Ba Se Ba Se Ba Se Ba Se Ba Se Ba Se Ba Se Ba Se Ba Se Ba Se Ba Se Co Co Co Co Co Co Co Co Co Co Co Co Co Co Co Co Co Co Co Co Co Co Co Co Co Co Co Co Co Co Co Co Co Co Co Co Co Co Co Co Co Co Co Co Co Co Co Co Co Co Co Co Co Co Co Co Co Co Co Co Co Co Co Co Co Co Co Co Co Co Co Co Co Co Co Co Co Co Co Co Co Co Co Co", "substrate_atoms": 36, "positions_from_the_learned_potential_A": [[2.34, 2.34, 7.19], [0.0, 0.01, 7.17], [0.0, 0.01, 10.42], [2.34, 2.34, 10.42], [2.34, 2.34, 13.74], [0.0, 0.0, 13.74], [0.0, 0.0, 17.04], [2.34, 2.34, 17.04], [2.32, 2.32, 20.35], [4.67, 13.98, 20.33], [4.55, 0.09, 23.61], [2.31, 2.28, 23.7], [2.34, 7.01, 7.19], [0.0, 4.68, 7.17], [0.0, 4.68, 10.42], [2.34, 7.02, 10.42], [2.34, 7.01, 13.74], [-0.0, 4.67, 13.74], [-0.0, 4.67, 17.04], [2.34, 7.01, 17.04], [2.33, 7.02, 20.36], [4.66, 4.68, 20.28], [4.64, 4.65, 23.48], [2.33, 7.06, 23.79], [2.34, 11.69, 7.19], [0.0, 9.35, 7.17], [0.0, 9.35, 10.42], [2.34, 11.69, 10.42], [2.34, 11.68, 13.74], [-0.0, 9.35, 13.74], [-0.0, 9.35, 17.04], [2.34, 11.68, 17.04], [2.33, 11.68, 20.3], [4.66, 9.38, 20.34], [0.1, 9.25, 23.61], [2.32, 11.67, 24.42], [3.61, 13.57, 37.63], [1.27, 13.57, 36.9], [4.27, 0.55, 35.44], [1.94, 0.55, 34.71], [3.61, 13.57, 33.24], [1.27, 13.57, 32.51], [4.27, 0.55, 31.04], [1.94, 0.55, 30.31], [3.61, 13.57, 28.85], [1.27, 13.57, 28.11], [4.27, 0.55, 26.65], [1.94, 0.55, 25.92], [0.27, 1.55, 37.63], [2.6, 1.55, 36.9], [0.93, 2.56, 35.44], [3.27, 2.56, 34.71], [0.27, 1.55, 33.24], [2.6, 1.55, 32.51], [0.93, 2.56, 31.04], [3.27, 2.56, 30.31], [0.27, 1.55, 28.85], [2.6, 1.55, 28.11], [0.93, 2.56, 26.65], [3.27, 2.56, 25.92], [1.6, 3.56, 37.63], [3.94, 3.56, 36.9], [2.27, 4.56, 35.44], [4.61, 4.56, 34.71], [1.6, 3.56, 33.24], [3.94, 3.56, 32.51], [2.27, 4.56, 31.04], [4.61, 4.56, 30.31], [1.6, 3.56, 28.85], [3.94, 3.56, 28.11], [2.27, 4.56, 26.65], [4.61, 4.56, 25.92], [4.27, 7.56, 37.63], [1.94, 7.56, 36.9], [0.27, 8.56, 35.44], [2.6, 8.56, 34.71], [4.27, 7.56, 33.24], [1.94, 7.56, 32.51], [0.27, 8.56, 31.04], [2.6, 8.56, 30.31], [4.27, 7.56, 28.85], [1.94, 7.56, 28.11], [0.27, 8.56, 26.65], [2.6, 8.56, 25.92], [2.94, 5.56, 37.63], [0.6, 5.56, 36.9], [3.61, 6.56, 35.44], [1.27, 6.56, 34.71], [2.94, 5.56, 33.24], [0.6, 5.56, 32.51], [3.61, 6.56, 31.04], [1.27, 6.56, 30.31], [2.94, 5.56, 28.85], [0.6, 5.56, 28.11], [3.61, 6.56, 26.65], [1.27, 6.56, 25.92], [0.93, 9.57, 37.63], [3.27, 9.57, 36.9], [1.6, 10.57, 35.44], [3.94, 10.57, 34.71], [0.93, 9.57, 33.24], [3.27, 9.57, 32.51], [1.6, 10.57, 31.04], [3.94, 10.57, 30.31], [0.93, 9.57, 28.85], [3.27, 9.57, 28.11], [1.6, 10.57, 26.65], [3.94, 10.57, 25.92], [2.27, 11.57, 37.63], [4.61, 11.57, 36.9], [2.94, 12.57, 35.44], [0.6, 12.57, 34.71], [2.27, 11.57, 33.24], [4.61, 11.57, 32.51], [2.94, 12.57, 31.04], [0.6, 12.57, 30.31], [2.27, 11.57, 28.85], [4.61, 11.57, 28.11], [2.94, 12.57, 26.65], [0.6, 12.57, 25.92]], "relaxed_positions_A": [[2.34, 2.34, 7.19], [0.0, 0.01, 7.17], [0.0, 0.01, 10.42], [2.34, 2.34, 10.42], [2.34, 2.34, 13.74], [0.0, 0.0, 13.74], [0.0, 0.0, 17.04], [2.34, 2.34, 17.04], [2.32, 2.32, 20.3], [4.66, 14.01, 20.25], [4.54, -0.03, 23.46], [2.31, 2.23, 23.6], [2.34, 7.01, 7.19], [0.0, 4.68, 7.17], [0.0, 4.68, 10.42], [2.34, 7.02, 10.42], [2.34, 7.01, 13.74], [0.0, 4.67, 13.74], [0.0, 4.67, 17.04], [2.34, 7.01, 17.04], [2.32, 7.02, 20.31], [4.66, 4.67, 20.27], [4.62, 4.64, 23.46], [2.27, 7.07, 23.64], [2.34, 11.69, 7.19], [0.0, 9.35, 7.17], [0.0, 9.35, 10.42], [2.34, 11.69, 10.42], [2.34, 11.68, 13.74], [0.0, 9.35, 13.74], [0.0, 9.35, 17.04], [2.34, 11.68, 17.04], [2.32, 11.68, 20.32], [4.65, 9.35, 20.26], [0.05, 9.36, 23.47], [2.27, 11.69, 23.71], [3.61, 13.57, 37.66], [1.27, 13.57, 36.93], [4.28, 0.55, 35.46], [1.94, 0.55, 34.73], [3.61, 13.57, 33.27], [1.27, 13.57, 32.53], [4.28, 0.55, 31.11], [1.94, 0.55, 30.32], [3.61, 13.58, 28.94], [1.29, 13.57, 28.12], [4.33, 0.55, 26.73], [1.95, 0.61, 25.95], [0.27, 1.56, 37.66], [2.61, 1.56, 36.93], [0.94, 2.56, 35.46], [3.28, 2.56, 34.73], [0.27, 1.56, 33.27], [2.61, 1.56, 32.53], [0.94, 2.55, 31.11], [3.27, 2.55, 30.34], [0.28, 1.54, 28.93], [2.62, 1.55, 28.08], [0.9, 2.55, 26.74], [3.26, 2.59, 25.9], [1.61, 3.56, 37.66], [3.94, 3.56, 36.93], [2.27, 4.56, 35.46], [4.61, 4.56, 34.73], [1.61, 3.56, 33.27], [3.94, 3.56, 32.53], [2.27, 4.56, 31.1], [4.61, 4.56, 30.35], [1.6, 3.55, 28.94], [3.92, 3.53, 28.21], [2.27, 4.56, 26.76], [4.61, 4.56, 26.25], [4.28, 7.56, 37.66], [1.94, 7.56, 36.93], [0.27, 8.57, 35.46], [2.61, 8.57, 34.73], [4.28, 7.56, 33.27], [1.94, 7.56, 32.53], [0.27, 8.57, 31.12], [2.61, 8.57, 30.33], [4.27, 7.58, 28.94], [1.93, 7.58, 28.08], [0.23, 8.57, 26.74], [2.62, 8.52, 25.93], [2.94, 5.56, 37.66], [0.6, 5.56, 36.93], [3.61, 6.56, 35.46], [1.27, 6.56, 34.73], [2.94, 5.56, 33.27], [0.6, 5.56, 32.53], [3.61, 6.57, 31.11], [1.28, 6.57, 30.35], [2.95, 5.57, 28.94], [0.64, 5.6, 28.22], [3.66, 6.58, 26.75], [1.3, 6.54, 25.92], [0.94, 9.57, 37.66], [3.28, 9.57, 36.93], [1.61, 10.57, 35.46], [3.94, 10.57, 34.73], [0.94, 9.57, 33.27], [3.28, 9.57, 32.53], [1.61, 10.57, 31.11], [3.94, 10.57, 30.33], [0.94, 9.57, 28.94], [3.27, 9.56, 28.14], [1.57, 10.5, 26.74], [3.85, 10.61, 26.04], [2.27, 11.57, 37.66], [4.61, 11.57, 36.93], [2.94, 12.57, 35.46], [0.6, 12.57, 34.73], [2.27, 11.57, 33.27], [4.61, 11.57, 32.53], [2.94, 12.57, 31.11], [0.61, 12.57, 30.32], [2.28, 11.57, 28.91], [4.61, 11.58, 28.15], [2.99, 12.64, 26.71], [0.72, 12.52, 26.0]], "largest_force_eV_per_A": 0.053}, "run_times": ["structure search with the learned potential PET-MAD and D3 (120 atoms): 120 s on 16 vCPUs (Intel Xeon).", "r²SCAN+rVV10 potentials and edges of a bulk crystal in our DFT code (2 atoms): 7 s on 16 vCPUs (Intel Xeon).", "HSE06 band edges of a bulk crystal in our DFT code (2 atoms): 6 s on 16 vCPUs (AMD EPYC).", "r²SCAN+rVV10 relaxation of a slab in our DFT code, 3 runs (36 to 120 atoms): 38 to 2,329 s each on 16 vCPUs (Intel Xeon).", "r²SCAN+rVV10 single point of a slab in our DFT code (120 atoms): 964 s on 60 vCPUs (Intel Xeon).", "r²SCAN+rVV10 single point of a slab in our DFT code, 2 runs (36 to 84 atoms): 66 to 635 s each on 16 vCPUs (Intel Xeon)."]}